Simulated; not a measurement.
{"material": "I-42d AgInTe₂(001) on P4₂/mnm MgSb₂O₆(100)", "family": "junctions of semiconductors and insulators", "design": {"substrate": "MgSb2O6", "film": "AgInTe2", "fit": 1}, "method": "One abrupt interface between two stoichiometric slabs in vacuum, at 0 K, with the film strained to the substrate. Indices are on the axes of each space group's standard setting. Each crystal was relaxed beforehand in r²SCAN+rVV10 in VASP. The learned potential PET-MAD ranked its faces and endings, and with D3 chose the arrangement, and but for magnetic metals and some other magnets set the film's thinning and inner displacements and each slab's far face, which DFT holds as they are. r²SCAN+rVV10 in our DFT code (PAW, 480 eV, dipole correction) relaxed up to 6 Å on each side of the interface, and the same atoms of each slab alone, for up to three pairs of endings. The values are those of the pair with the highest work of separation less the cost of its two cuts, which is the potential's less what the bare slabs gain in DFT. Band edges are those of the unstrained bulk crystals in HSE06, plus any spin–orbit shift from r²SCAN in VASP, lined up by the atoms' potentials in each slab's middle, and followed to the interface along any field there.", "check_against_measurements": {"summary": "The valence offsets were compared with published measurements on 103 pairs, whatever face was measured, and the conduction offsets on 40, many of them derived from measured gaps. They were 0.91 and 0.93 eV off (root mean square). Half of the valence offsets were within 0.38 eV, but 19 missed by over 1 eV, and the worst by 3.9 eV. Sorted afterwards, those with a face that is said to be made neutral by a partly filled plane, or with a warning of a field, did no better than predicting no change, and those with a gap of over 6 eV were about 1.2 eV off. The work and the dipole are unchecked. About a fifth of the library was added after this comparison: most of its magnets, ordered alloys and semimetals, every crystal of over 24 atoms, and those with Pr, Nd or a noble gas.", "properties": {"valence offset": {"bar": "missed, with a mean error in a change of 0.92 eV, against a bar of 0.35 and 1.76 for predicting no change", "least_change_taken_as_resolved": "0.95 eV"}, "conduction offset": {"bar": "missed, with a mean error in a change of 0.70 eV, against a bar of 0.35 and 1.42 for predicting no change", "least_change_taken_as_resolved": "0.95 eV"}}}, "known_limit": "Our DFT code often warns that a k-mesh, which is shifted off Γ, lacks the crystal's symmetry. For 107 bulk crystals with that warning, the HSE06 gaps were within 0.1 eV of VASP's. Its effect on the slabs is untested.", "warnings": ["Nothing tests how far the two crystals would react in time, or whether this interface could be grown. Other faces, endings or oxygen contents can give very different values."], "caution": "Some of these results are doubtful; see the notes after them.", "substrate": {"formula": "MgSb2O6", "space_group": "P4_2/mnm", "lattice_lengths_A": [4.65, 4.65, 9.254], "face": "(100)", "cells_in_the_ending": 1, "outer_planes_before_relaxing": "O₃, MgSb₂ at 0.9 Å, O₃ at 1.8 Å, O₃ at 2.3 Å", "on_the_relaxed_bare_face": "each element's outermost atom lies at a depth of 0.0 Å for O, 1.0 Å for Mg and 1.1 Å for Sb", "hse06_gap_eV": 3.27, "r2scan_rvv10_gap_without_spin_orbit_coupling_eV": 2.16, "spin_orbit_coupling_included": true, "bare_ionisation_energy_eV": 9.53, "bare_electron_affinity_eV": 6.26}, "film": {"formula": "AgInTe2", "space_group": "I-42d", "lattice_lengths_A": [6.496, 6.496, 12.691], "face": "(001)", "cells_in_the_ending": 1, "outer_planes_before_relaxing": "Te, AgIn at 1.6 Å (the cut goes through a plane of Te₂, and leaves it partly filled, with Te)", "on_the_relaxed_bare_face": "each element's outermost atom lies at a depth of 0.0 Å for Te, 1.8 Å for Ag and 2.1 Å for In", "note": "The lattice lengths are the unstrained crystal's, and the bare levels the strained film's.", "hse06_gap_eV": 0.8, "r2scan_rvv10_gap_without_spin_orbit_coupling_eV": 0.55, "spin_orbit_coupling_included": true, "bare_ionisation_energy_eV": 5.8, "bare_electron_affinity_eV": 5.0}, "fit": "2 cells of AgInTe₂(001) on 2 of MgSb₂O₆(100), with [110] along [001], in 86.1 Å² and 200 atoms; the film is strained by +1.2% and +0.7% in the plane and −1.4% along its normal", "values": {"valence_offset_eV": 2.99, "conduction_offset_eV": 0.51, "work_of_separation_J_per_m2": 0.82, "shortest_distance_across_A": 2.02, "interface_dipole_eV": -0.75, "alignment": "staggered (type II), with the lower conduction edge in MgSb₂O₆ and the higher valence edge in AgInTe₂"}, "standard_errors": {"valence_offset_eV": 0.2, "conduction_offset_eV": 0.2, "interface_dipole_eV": 0.2}, "definitions": {"valence_offset_eV": "The film's valence edge less the substrate's.", "conduction_offset_eV": "The film's conduction edge less the substrate's.", "work_of_separation_J_per_m2": "The energy to part the interface into two relaxed slabs, with the film still strained.", "shortest_distance_across_A": "The shortest distance between an atom of the substrate and one of the film.", "interface_dipole_eV": "How far joining raises the film's levels against the substrate's, from where a common vacuum level puts them.", "standard_errors": "Rough allowances for tied endings, a field in a slab, charge in r²SCAN's bands or a semimetal's gap on the k-mesh. They aren't statistical, and leave out the method's own error."}, "search": ["the learned potential PET-MAD, with D3's dispersion, relaxed 32 placings, and has a work of separation of 0.75 J/m² for this one", "MgSb₂O₆ ends, before relaxing and in one cell of its face, in O₃, MgSb₂ at 0.9 Å, O₃ at 1.8 Å, O₃ at 2.3 Å", "AgInTe₂ ends, before relaxing and in one cell of its face, in Te, AgIn at 1.6 Å (the cut goes through a plane of Te₂, and leaves it partly filled, with Te)"], "other_endings": [], "bonding": "shortest distance across 2.02 Å (Te–O, the film's atom first); contacts within 1.17 times their covalent radii and 0.7 Å of both atoms' shortest: Te–O 2.3 per nm² at 2.02–2.04 Å, In–O 4.6 per nm² at 2.16–2.24 Å", "structure": {"cell_A": [[0.0, 9.254, 0.0], [-9.301, 0.0, 0.0], [0.0, 0.0, 56.0]], "symbols": "O O O Mg Sb Sb O O O O O O Mg Sb Sb O O O O O O Mg Sb Sb O O O O O O Mg Sb Sb O O O O O O Mg Sb Sb O O O O O O Mg Sb Sb O O O O O O Mg Sb Sb O O O O O O Mg Sb Sb O O O O O O Mg Sb Sb O O O O O O Mg Sb Sb O O O O O O Mg Sb Sb O O O O O O Mg Sb Sb O O O O O O Mg Sb Sb O O O O O O Mg Sb Sb O O O O O O Mg Sb Sb O O O O O O Mg Sb Sb O O O Te Ag In Te Te Ag In Te Te Ag In Te Te Ag In Te Te Ag In Te Te Ag In Te Te Ag In Te Te Ag In Te Te Ag In Te Te Ag In Te Te Ag In Te Te Ag In Te Te Ag In Te Te Ag In Te", "substrate_atoms": 144, "positions_from_the_learned_potential_A": [[-1.73, 6.29, 7.6], [-1.73, 2.96, 7.6], [-1.51, 9.25, 7.73], [-2.28, 4.63, 8.58], [-2.24, 1.56, 8.71], [-2.24, 7.7, 8.71], [-3.34, 9.25, 9.44], [-3.38, 3.02, 9.55], [-3.38, 6.24, 9.55], [-0.97, 7.7, 10.19], [-0.97, 1.56, 10.19], [-0.95, 4.63, 10.15], [-4.63, 0.0, 11.07], [-4.67, 6.17, 11.04], [-4.66, 3.08, 11.04], [-3.76, 4.63, 11.92], [-3.71, 1.59, 11.95], [-3.71, 7.67, 11.95], [-1.39, 6.21, 12.47], [-1.39, 3.04, 12.47], [-1.43, 0.0, 12.5], [-2.33, 4.63, 13.38], [-2.33, 1.55, 13.38], [-2.33, 7.7, 13.38], [-3.21, 0.0, 14.27], [-3.25, 3.04, 14.3], [-3.25, 6.21, 14.3], [-0.92, 7.67, 14.79], [-0.92, 1.59, 14.79], [-0.89, 4.63, 14.82], [-4.65, 0.0, 15.71], [-4.65, 6.18, 15.71], [-4.65, 3.08, 15.71], [-3.76, 4.63, 16.6], [-3.73, 1.59, 16.63], [-3.73, 7.67, 16.63], [-1.4, 6.21, 17.11], [-1.4, 3.04, 17.11], [-1.44, 0.0, 17.14], [-2.33, 4.63, 18.03], [-2.33, 1.55, 18.03], [-2.33, 7.7, 18.03], [-3.21, 0.0, 18.92], [-3.25, 3.04, 18.95], [-3.25, 6.21, 18.95], [-0.92, 7.67, 19.44], [-0.92, 1.59, 19.44], [-0.89, 4.63, 19.47], [-4.65, 0.0, 20.36], [-4.65, 6.18, 20.36], [-4.65, 3.08, 20.36], [-3.78, 4.62, 21.27], [-3.75, 1.59, 21.31], [-3.73, 7.66, 21.3], [-1.38, 6.21, 21.8], [-1.43, 3.05, 21.77], [-1.47, 9.24, 21.75], [-2.37, 4.62, 22.69], [-2.33, 1.54, 22.66], [-2.3, 7.7, 22.69], [-3.18, 0.0, 23.59], [-3.22, 2.99, 23.73], [-3.25, 6.23, 23.61], [-0.92, 7.74, 24.19], [-0.83, 1.44, 23.95], [-0.9, 4.62, 24.08], [-4.43, 9.23, 25.07], [-4.71, 6.24, 24.96], [-4.69, 3.08, 25.13], [-3.69, 4.74, 25.88], [-3.72, 1.61, 26.15], [-3.65, 7.53, 26.02], [-6.38, 6.29, 7.6], [-6.38, 2.96, 7.6], [-6.16, 9.25, 7.73], [-6.93, 4.63, 8.58], [-6.89, 1.56, 8.71], [-6.89, 7.7, 8.71], [-7.99, 9.25, 9.44], [-8.03, 3.02, 9.55], [-8.03, 6.24, 9.55], [-5.62, 7.7, 10.19], [-5.62, 1.56, 10.19], [-5.61, 4.63, 10.15], [-9.28, 0.0, 11.07], [-0.02, 6.17, 11.04], [-0.01, 3.08, 11.04], [-8.41, 4.63, 11.92], [-8.36, 1.59, 11.95], [-8.36, 7.67, 11.95], [-6.04, 6.21, 12.47], [-6.04, 3.04, 12.47], [-6.08, 0.0, 12.5], [-6.98, 4.63, 13.38], [-6.98, 1.55, 13.38], [-6.98, 7.7, 13.38], [-7.86, 0.0, 14.27], [-7.9, 3.04, 14.3], [-7.9, 6.21, 14.3], [-5.57, 7.67, 14.79], [-5.57, 1.59, 14.79], [-5.54, 4.63, 14.82], [0.0, 0.0, 15.71], [0.0, 6.18, 15.71], [0.0, 3.08, 15.71], [-8.41, 4.63, 16.6], [-8.38, 1.59, 16.63], [-8.38, 7.67, 16.63], [-6.05, 6.21, 17.11], [-6.05, 3.04, 17.11], [-6.09, 0.0, 17.14], [-6.98, 4.63, 18.03], [-6.98, 1.55, 18.03], [-6.98, 7.7, 18.03], [-7.86, 0.0, 18.92], [-7.9, 3.04, 18.95], [-7.9, 6.21, 18.95], [-5.57, 7.67, 19.44], [-5.57, 1.59, 19.44], [-5.54, 4.63, 19.47], [0.0, 0.0, 20.36], [0.0, 6.18, 20.36], [0.0, 3.08, 20.36], [-8.42, 4.63, 21.26], [-8.38, 1.59, 21.31], [-8.4, 7.67, 21.31], [-6.05, 6.21, 21.8], [-6.03, 3.04, 21.8], [-6.1, 0.0, 21.78], [-7.0, 4.63, 22.7], [-6.94, 1.55, 22.7], [-6.98, 7.71, 22.68], [-7.83, 9.25, 23.6], [-7.87, 3.03, 23.64], [-7.89, 6.23, 23.7], [-5.56, 7.8, 24.09], [-5.57, 1.51, 24.2], [-5.53, 4.65, 24.11], [-9.08, 0.02, 25.08], [-0.05, 6.16, 25.09], [-0.09, 3.01, 24.92], [-8.42, 4.5, 25.9], [-8.34, 1.75, 26.07], [-8.29, 7.59, 26.07], [-8.4, 5.19, 48.4], [-6.8, 4.2, 46.53], [-0.59, 4.68, 46.26], [-5.82, 6.82, 45.13], [-5.85, 2.37, 44.8], [-7.98, 6.94, 43.39], [-8.28, 2.26, 43.36], [-8.24, 4.62, 41.82], [-3.57, 4.58, 41.81], [-1.26, 4.6, 40.26], [-5.91, 4.6, 40.26], [-5.92, 2.27, 38.69], [-5.89, 6.92, 38.68], [-3.58, 6.92, 37.13], [-3.58, 2.29, 37.13], [-3.59, 4.62, 35.56], [-8.22, 4.58, 35.56], [-5.91, 4.6, 34.0], [-1.26, 4.6, 34.0], [-5.92, 6.9, 32.43], [-5.89, 2.3, 32.43], [-3.52, 2.5, 30.72], [-3.57, 7.19, 30.92], [-8.12, 4.31, 29.37], [-3.91, 5.0, 29.19], [-1.46, 3.78, 28.78], [-6.98, 3.23, 26.98], [-6.64, 6.88, 27.07], [-3.75, 0.56, 48.4], [-2.15, 8.83, 46.53], [-5.24, 0.05, 46.26], [-1.17, 2.19, 45.13], [-1.2, 7.0, 44.8], [-3.33, 2.31, 43.39], [-3.62, 6.89, 43.36], [-3.59, 9.24, 41.82], [-8.22, 9.21, 41.81], [-5.91, 9.23, 40.26], [-1.26, 9.23, 40.26], [-1.27, 6.9, 38.69], [-1.24, 2.3, 38.68], [-8.23, 2.29, 37.13], [-8.23, 6.91, 37.13], [-8.24, 9.24, 35.56], [-3.57, 9.21, 35.56], [-1.26, 9.23, 34.0], [-5.91, 9.23, 34.0], [-1.27, 2.27, 32.43], [-1.24, 6.92, 32.43], [-8.18, 6.97, 30.78], [-8.22, 1.99, 30.92], [-3.58, 0.13, 29.27], [-8.85, 9.17, 29.23], [-6.19, 9.04, 28.86], [-2.32, 6.11, 26.98], [-1.78, 1.78, 26.89]], "relaxed_positions_A": [[-1.73, 6.29, 7.6], [-1.73, 2.96, 7.6], [-1.51, 9.25, 7.73], [-2.28, 4.63, 8.58], [-2.24, 1.56, 8.71], [-2.24, 7.7, 8.71], [-3.34, 9.25, 9.44], [-3.38, 3.02, 9.55], [-3.38, 6.24, 9.55], [-0.97, 7.7, 10.19], [-0.97, 1.56, 10.19], [-0.95, 4.63, 10.15], [-4.63, 0.0, 11.07], [-4.67, 6.17, 11.04], [-4.66, 3.08, 11.04], [-3.76, 4.63, 11.92], [-3.71, 1.59, 11.95], [-3.71, 7.67, 11.95], [-1.39, 6.21, 12.47], [-1.39, 3.04, 12.47], [-1.43, 0.0, 12.5], [-2.33, 4.63, 13.38], [-2.33, 1.55, 13.38], [-2.33, 7.7, 13.38], [-3.21, 0.0, 14.27], [-3.25, 3.04, 14.3], [-3.25, 6.21, 14.3], [-0.92, 7.67, 14.79], [-0.92, 1.59, 14.79], [-0.89, 4.63, 14.82], [-4.65, 0.0, 15.71], [-4.65, 6.18, 15.71], [-4.65, 3.08, 15.71], [-3.76, 4.63, 16.6], [-3.73, 1.59, 16.63], [-3.73, 7.67, 16.63], [-1.4, 6.21, 17.11], [-1.4, 3.04, 17.11], [-1.44, 0.0, 17.14], [-2.33, 4.63, 18.03], [-2.33, 1.55, 18.03], [-2.33, 7.7, 18.03], [-3.21, 0.0, 18.92], [-3.25, 3.04, 18.95], [-3.25, 6.21, 18.95], [-0.92, 7.67, 19.44], [-0.92, 1.59, 19.44], [-0.89, 4.63, 19.47], [-4.65, 0.0, 20.36], [-4.65, 6.18, 20.36], [-4.65, 3.08, 20.36], [-3.77, 4.62, 21.24], [-3.74, 1.59, 21.29], [-3.72, 7.66, 21.28], [-1.38, 6.21, 21.78], [-1.43, 3.04, 21.75], [-1.48, 9.24, 21.74], [-2.36, 4.62, 22.69], [-2.33, 1.54, 22.66], [-2.29, 7.7, 22.69], [-3.18, -0.01, 23.58], [-3.23, 2.99, 23.69], [-3.24, 6.23, 23.58], [-0.91, 7.72, 24.16], [-0.84, 1.45, 23.95], [-0.88, 4.61, 24.06], [-4.45, 9.22, 25.07], [-4.71, 6.23, 24.94], [-4.69, 3.09, 25.11], [-3.67, 4.73, 25.85], [-3.66, 1.62, 26.07], [-3.63, 7.51, 26.0], [-6.38, 6.29, 7.6], [-6.38, 2.96, 7.6], [-6.16, 9.25, 7.73], [-6.93, 4.63, 8.58], [-6.89, 1.56, 8.71], [-6.89, 7.7, 8.71], [-7.99, 9.25, 9.44], [-8.03, 3.02, 9.55], [-8.03, 6.24, 9.55], [-5.62, 7.7, 10.19], [-5.62, 1.56, 10.19], [-5.61, 4.63, 10.15], [-9.28, 0.0, 11.07], [-0.02, 6.17, 11.04], [-0.01, 3.08, 11.04], [-8.41, 4.63, 11.92], [-8.36, 1.59, 11.95], [-8.36, 7.67, 11.95], [-6.04, 6.21, 12.47], [-6.04, 3.04, 12.47], [-6.08, 0.0, 12.5], [-6.98, 4.63, 13.38], [-6.98, 1.55, 13.38], [-6.98, 7.7, 13.38], [-7.86, 0.0, 14.27], [-7.9, 3.04, 14.3], [-7.9, 6.21, 14.3], [-5.57, 7.67, 14.79], [-5.57, 1.59, 14.79], [-5.54, 4.63, 14.82], [0.0, 0.0, 15.71], [0.0, 6.18, 15.71], [0.0, 3.08, 15.71], [-8.41, 4.63, 16.6], [-8.38, 1.59, 16.63], [-8.38, 7.67, 16.63], [-6.05, 6.21, 17.11], [-6.05, 3.04, 17.11], [-6.09, 0.0, 17.14], [-6.98, 4.63, 18.03], [-6.98, 1.55, 18.03], [-6.98, 7.7, 18.03], [-7.86, 0.0, 18.92], [-7.9, 3.04, 18.95], [-7.9, 6.21, 18.95], [-5.57, 7.67, 19.44], [-5.57, 1.59, 19.44], [-5.54, 4.63, 19.47], [0.0, 0.0, 20.36], [0.0, 6.18, 20.36], [0.0, 3.08, 20.36], [-8.42, 4.63, 21.25], [-8.37, 1.6, 21.29], [-8.39, 7.66, 21.29], [-6.06, 6.21, 21.77], [-6.03, 3.04, 21.79], [-6.11, 0.01, 21.76], [-7.01, 4.62, 22.7], [-6.94, 1.55, 22.7], [-6.98, 7.71, 22.67], [-7.82, 9.25, 23.58], [-7.89, 3.02, 23.61], [-7.89, 6.24, 23.68], [-5.53, 7.78, 24.02], [-5.56, 1.51, 24.17], [-5.52, 4.64, 24.07], [-9.09, 0.01, 25.07], [-0.04, 6.14, 25.07], [-0.08, 3.0, 24.94], [-8.37, 4.5, 25.87], [-8.3, 1.73, 26.03], [-8.28, 7.59, 26.03], [-8.42, 5.32, 48.4], [-6.81, 4.33, 46.53], [-0.6, 4.81, 46.26], [-5.83, 6.94, 45.13], [-5.86, 2.5, 44.8], [-7.99, 7.07, 43.39], [-8.29, 2.39, 43.36], [-8.25, 4.75, 41.82], [-3.58, 4.71, 41.81], [-1.27, 4.73, 40.26], [-5.92, 4.73, 40.26], [-5.93, 2.4, 38.69], [-5.9, 7.05, 38.68], [-3.59, 7.04, 37.13], [-3.59, 2.42, 37.13], [-3.6, 4.75, 35.56], [-8.23, 4.71, 35.56], [-5.92, 4.73, 34.0], [-1.27, 4.73, 34.0], [-5.93, 7.03, 32.43], [-5.9, 2.43, 32.43], [-3.54, 2.62, 30.76], [-3.59, 7.3, 30.92], [-8.16, 4.43, 29.31], [-3.91, 5.1, 29.17], [-1.5, 3.76, 28.87], [-6.98, 3.15, 27.01], [-6.57, 7.09, 27.0], [-3.77, 0.69, 48.4], [-2.16, 8.96, 46.53], [-5.25, 0.18, 46.26], [-1.18, 2.32, 45.13], [-1.21, 7.13, 44.8], [-3.34, 2.44, 43.39], [-3.64, 7.02, 43.36], [-3.6, 9.37, 41.82], [-8.23, 9.34, 41.81], [-5.92, 9.36, 40.26], [-1.27, 9.35, 40.26], [-1.28, 7.03, 38.69], [-1.25, 2.43, 38.68], [-8.24, 2.42, 37.13], [-8.24, 7.04, 37.13], [-8.25, 9.37, 35.56], [-3.58, 9.34, 35.56], [-1.27, 9.36, 34.0], [-5.92, 9.35, 34.0], [-1.28, 2.4, 32.43], [-1.25, 7.05, 32.43], [-8.19, 7.14, 30.79], [-8.23, 2.15, 30.92], [-3.65, 0.27, 29.27], [-8.9, 9.33, 29.22], [-6.27, 9.34, 28.75], [-2.3, 6.1, 26.96], [-1.81, 1.74, 26.93]], "largest_force_eV_per_A": 0.061}, "notes_on_the_results": {"warnings": ["AgInTe₂'s bare levels, and so the dipole, are those of its partly filled plane, and may be far from a real surface's. So may the line-up, where the crystals hardly bond.", "In r²SCAN's narrower gaps the two crystals' bands overlap, so charge that passes between them may make the offsets too small.", "The joined cell has rearranged, moving an atom of In in AgInTe₂ by 3.5 Å, and another search could end elsewhere.", "The crystals have begun to react or mix, and the values include that. These atoms have lost at least half of their shortest bonds to their own crystal, and are bonded to the other: 2 In of AgInTe₂ (from Te to O) and 2 Te of AgInTe₂ (from In to O)."]}, "run_times": ["structure search with the learned potential PET-MAD and D3 (200 atoms): 431 s on 16 vCPUs (AMD EPYC).", "r²SCAN+rVV10 potentials and edges of a bulk crystal in our DFT code, 2 runs (8 to 18 atoms): 6 to 7 s each on 16 vCPUs (AMD EPYC).", "HSE06 band edges of a bulk crystal in our DFT code, 2 runs (8 to 18 atoms): 8 to 16 s each on 16 vCPUs (AMD EPYC).", "r²SCAN+rVV10 relaxation of a slab in our DFT code, 3 runs (56 to 200 atoms): 85 to 1,363 s each on 16 vCPUs (AMD EPYC, Intel Xeon).", "r²SCAN+rVV10 single point of a slab in our DFT code, 3 runs (56 to 200 atoms): 24 to 172 s each on 16 vCPUs (AMD EPYC, Intel Xeon)."]}